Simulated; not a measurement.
{"material": "P4mm BaTiO₃(100) on P6₃/mmc InSe(0001)", "family": "junctions of semiconductors and insulators", "design": {"substrate": "InSe", "film": "BaTiO3", "fit": 1}, "method": "One abrupt interface between two stoichiometric slabs in vacuum, at 0 K, with the film strained to the substrate. Indices are on the axes of each space group's standard setting. Each crystal was relaxed beforehand in r²SCAN+rVV10 in VASP. The learned potential PET-MAD ranked its faces and endings, and with D3 chose the arrangement, and but for magnetic metals and some other magnets set the film's thinning and inner displacements and each slab's far face, which DFT holds as they are. r²SCAN+rVV10 in our DFT code (PAW, 480 eV, dipole correction) relaxed up to 6 Å on each side of the interface, and the same atoms of each slab alone, for up to three pairs of endings. The values are those of the pair with the highest work of separation less the cost of its two cuts, which is the potential's less what the bare slabs gain in DFT. Band edges are those of the unstrained bulk crystals in HSE06, plus any spin–orbit shift from r²SCAN in VASP, lined up by the atoms' potentials in each slab's middle, and followed to the interface along any field there.", "check_against_measurements": {"summary": "The valence offsets were compared with published measurements on 103 pairs, whatever face was measured, and the conduction offsets on 40, many of them derived from measured gaps. They were 0.91 and 0.93 eV off (root mean square). Half of the valence offsets were within 0.38 eV, but 19 missed by over 1 eV, and the worst by 3.9 eV. Sorted afterwards, those with a face that is said to be made neutral by a partly filled plane, or with a warning of a field, did no better than predicting no change, and those with a gap of over 6 eV were about 1.2 eV off. The work and the dipole are unchecked. About a fifth of the library was added after this comparison: most of its magnets, ordered alloys and semimetals, every crystal of over 24 atoms, and those with Pr, Nd or a noble gas.", "properties": {"valence offset": {"bar": "missed, with a mean error in a change of 0.92 eV, against a bar of 0.35 and 1.76 for predicting no change", "least_change_taken_as_resolved": "0.95 eV"}, "conduction offset": {"bar": "missed, with a mean error in a change of 0.70 eV, against a bar of 0.35 and 1.42 for predicting no change", "least_change_taken_as_resolved": "0.95 eV"}}}, "warnings": ["Nothing tests how far the two crystals would react in time, or whether this interface could be grown. Other faces, endings or oxygen contents can give very different values."], "substrate": {"formula": "InSe", "space_group": "P6_3/mmc", "lattice_lengths_A": [4.026, 4.026, 16.911], "face": "(0001)", "cells_in_the_ending": 1, "outer_planes_before_relaxing": "Se, In at 1.3 Å", "on_the_relaxed_bare_face": "each element's outermost atom lies at a depth of 0.0 Å for Se and 1.3 Å for In", "hse06_gap_eV": 1.12, "r2scan_rvv10_gap_without_spin_orbit_coupling_eV": 0.81, "spin_orbit_coupling_included": true, "bare_ionisation_energy_eV": 5.69, "bare_electron_affinity_eV": 4.57}, "film": {"formula": "BaTiO3", "space_group": "P4mm", "lattice_lengths_A": [3.976, 3.976, 4.038], "face": "(100)", "cells_in_the_ending": 1, "outer_planes_before_relaxing": "TiO₂, BaO at 2.0 Å", "on_the_relaxed_bare_face": "each element's outermost atom lies at a depth of 0.0 Å for O, 0.1 Å for Ti and 1.9 Å for Ba", "note": "The lattice lengths are the unstrained crystal's, and the bare levels the strained film's.", "hse06_gap_eV": 3.28, "r2scan_rvv10_gap_without_spin_orbit_coupling_eV": 2.21, "spin_orbit_coupling_included": true, "bare_ionisation_energy_eV": 7.35, "bare_electron_affinity_eV": 4.07}, "fit": "5 cells of BaTiO₃(100) on 6 of InSe(0001), with [010] along [11-20], in 84.2 Å² and 197 atoms; the film is strained by +3.6% and +1.2% in the plane and −1.3% along its normal", "values": {"valence_offset_eV": -1.55, "conduction_offset_eV": 0.62, "work_of_separation_J_per_m2": 0.34, "shortest_distance_across_A": 2.98, "interface_dipole_eV": 0.11, "alignment": "straddling (type I), with the lower conduction edge in InSe and the higher valence edge in InSe"}, "standard_errors": {}, "definitions": {"valence_offset_eV": "The film's valence edge less the substrate's.", "conduction_offset_eV": "The film's conduction edge less the substrate's.", "work_of_separation_J_per_m2": "The energy to part the interface into two relaxed slabs, with the film still strained.", "shortest_distance_across_A": "The shortest distance between an atom of the substrate and one of the film.", "interface_dipole_eV": "How far joining raises the film's levels against the substrate's, from where a common vacuum level puts them."}, "search": ["the learned potential PET-MAD, with D3's dispersion, relaxed 32 placings of 2 pairs of endings, and has a work of separation of 0.39 J/m² for this one", "InSe ends, before relaxing and in one cell of its face, in Se, In at 1.3 Å", "BaTiO₃ ends, before relaxing and in one cell of its face, in TiO₂, BaO at 2.0 Å"], "other_endings": ["in the same DFT with BaTiO₃ ending in BaO, TiO₂ at 2.0 Å, which ranks 0.03 J/m² behind: valence offset +0.84 eV, conduction offset +3.00 eV, dipole −0.84 eV and work of separation 0.31 J/m², with a bare ionisation energy of 4.01 eV for BaTiO₃ and O–Se nearest across (its joined cell's furthest atom, of Ba, moved 0.15 Å; less sure, for a field in a slab and charge in r²SCAN's own bands)"], "bonding": "shortest distance across 2.98 Å (Ti–Se, the film's atom first); contacts within 1.17 times their covalent radii and 0.7 Å of both atoms' shortest: Ti–Se 2.4 per nm² at 2.98–3.27 Å", "structure": {"cell_A": [[4.026, 0.0, 0.0], [0.0, 20.918, 0.0], [0.0, 0.0, 56.0]], "symbols": "Se In In Se Se In In Se Se In In Se Se In In Se Se In In Se Se In In Se Se In In Se Se In In Se Se In In Se Se In In Se Se In In Se Se In In Se Se In In Se Se In In Se Se In In Se Se In In Se Se In In Se Se In In Se Ba O Ti O O Ba O Ti O O Ba O Ti O O Ba O Ti O O Ba O Ti O O Ba O Ti O O Ba O Ti O O Ba O Ti O O Ba O Ti O O Ba O Ti O O Ba O Ti O O Ba O Ti O O Ba O Ti O O Ba O Ti O O Ba O Ti O O Ba O Ti O O Ba O Ti O O Ba O Ti O O Ba O Ti O O Ba O Ti O O Ba O Ti O O Ba O Ti O O Ba O Ti O O Ba O Ti O O Ba O Ti O O", "substrate_atoms": 72, "positions_from_the_learned_potential_A": [[0.01, 2.33, 6.62], [2.02, 1.17, 7.89], [2.01, 1.16, 10.69], [0.0, 2.32, 11.95], [2.01, 1.16, 15.08], [0.0, 2.32, 16.35], [0.0, 2.32, 19.14], [2.01, 1.16, 20.41], [0.0, 2.32, 23.54], [2.01, 1.16, 24.8], [2.04, 1.11, 27.59], [0.02, 2.24, 28.86], [2.02, 5.82, 6.62], [0.01, 4.66, 7.89], [0.0, 4.65, 10.69], [2.01, 5.81, 11.95], [0.0, 4.65, 15.08], [2.01, 5.81, 16.35], [2.01, 5.81, 19.14], [0.0, 4.65, 20.41], [2.01, 5.81, 23.54], [4.02, 4.64, 24.8], [4.01, 4.59, 27.59], [1.98, 5.77, 28.85], [0.01, 9.3, 6.62], [2.02, 8.14, 7.89], [2.01, 8.13, 10.69], [0.0, 9.3, 11.95], [2.01, 8.13, 15.08], [0.0, 9.3, 16.35], [0.0, 9.3, 19.14], [2.01, 8.13, 20.41], [0.0, 9.3, 23.54], [2.01, 8.14, 24.81], [2.02, 8.11, 27.63], [0.02, 9.31, 28.88], [2.02, 12.79, 6.62], [0.01, 11.63, 7.89], [0.0, 11.62, 10.69], [2.01, 12.78, 11.95], [0.0, 11.62, 15.08], [2.01, 12.78, 16.35], [2.01, 12.78, 19.14], [0.0, 11.62, 20.41], [2.01, 12.78, 23.54], [4.02, 11.62, 24.8], [0.01, 11.65, 27.59], [2.01, 12.81, 28.84], [0.01, 16.28, 6.62], [2.02, 15.11, 7.89], [2.01, 15.11, 10.69], [0.0, 16.27, 11.95], [2.01, 15.11, 15.08], [0.0, 16.27, 16.35], [0.0, 16.27, 19.14], [2.01, 15.11, 20.41], [0.0, 16.27, 23.54], [2.01, 15.11, 24.8], [2.03, 15.15, 27.6], [0.02, 16.35, 28.84], [2.02, 19.76, 6.62], [0.01, 18.6, 7.89], [0.0, 18.59, 10.69], [2.01, 19.76, 11.95], [0.0, 18.59, 15.08], [2.01, 19.76, 16.35], [2.01, 19.76, 19.14], [0.0, 18.59, 20.41], [2.01, 19.76, 23.54], [0.0, 18.6, 24.79], [0.02, 18.66, 27.56], [2.04, 19.74, 28.87], [2.3, 19.74, 49.32], [0.22, 17.84, 49.38], [0.31, 17.62, 47.51], [0.25, 15.76, 47.51], [2.23, 17.77, 47.49], [2.29, 19.78, 45.49], [0.22, 17.82, 45.5], [0.32, 17.61, 43.56], [0.25, 15.8, 43.56], [2.22, 17.79, 43.56], [2.29, 19.76, 41.59], [0.23, 17.82, 41.6], [0.32, 17.61, 39.63], [0.25, 15.8, 39.63], [2.22, 17.79, 39.63], [2.29, 19.76, 37.67], [0.23, 17.82, 37.67], [0.35, 17.64, 35.72], [0.25, 15.83, 35.72], [2.2, 17.81, 35.69], [2.29, 19.8, 33.56], [0.21, 17.8, 33.71], [0.33, 17.47, 31.87], [0.23, 15.71, 31.92], [2.15, 17.72, 31.72], [2.3, 15.56, 49.32], [0.22, 13.66, 49.38], [0.31, 13.44, 47.51], [0.25, 11.58, 47.51], [2.23, 13.59, 47.49], [2.29, 15.59, 45.49], [0.22, 13.64, 45.5], [0.32, 13.42, 43.56], [0.25, 11.62, 43.56], [2.22, 13.61, 43.56], [2.29, 15.58, 41.59], [0.23, 13.64, 41.6], [0.32, 13.42, 39.63], [0.25, 11.62, 39.63], [2.22, 13.61, 39.63], [2.29, 15.58, 37.67], [0.23, 13.64, 37.67], [0.34, 13.37, 35.74], [0.25, 11.57, 35.73], [2.21, 13.57, 35.74], [2.3, 15.57, 33.75], [0.22, 13.6, 33.82], [0.36, 13.45, 31.95], [0.23, 11.69, 31.8], [2.18, 13.65, 31.88], [2.3, 11.38, 49.32], [0.22, 9.47, 49.38], [0.31, 9.25, 47.51], [0.25, 7.4, 47.51], [2.23, 9.4, 47.49], [2.29, 11.41, 45.49], [0.22, 9.45, 45.5], [0.32, 9.24, 43.56], [0.25, 7.43, 43.56], [2.22, 9.42, 43.56], [2.29, 11.4, 41.59], [0.23, 9.45, 41.6], [0.32, 9.24, 39.63], [0.25, 7.43, 39.63], [2.22, 9.42, 39.63], [2.29, 11.4, 37.67], [0.23, 9.45, 37.67], [0.34, 9.25, 35.72], [0.25, 7.45, 35.73], [2.2, 9.43, 35.7], [2.3, 11.38, 33.62], [0.21, 9.42, 33.72], [0.34, 9.17, 31.83], [0.23, 7.4, 31.8], [2.15, 9.39, 31.74], [2.3, 7.19, 49.32], [0.22, 5.29, 49.38], [0.31, 5.07, 47.51], [0.25, 3.21, 47.51], [2.23, 5.22, 47.49], [2.29, 7.23, 45.49], [0.22, 5.27, 45.5], [0.32, 5.06, 43.56], [0.25, 3.25, 43.56], [2.22, 5.24, 43.56], [2.29, 7.21, 41.59], [0.23, 5.27, 41.6], [0.32, 5.06, 39.63], [0.25, 3.25, 39.63], [2.22, 5.24, 39.63], [2.29, 7.21, 37.67], [0.23, 5.27, 37.67], [0.35, 5.04, 35.74], [0.25, 3.24, 35.72], [2.21, 5.23, 35.74], [2.31, 7.26, 33.72], [0.22, 5.3, 33.82], [0.37, 5.14, 31.96], [0.23, 3.37, 31.86], [2.19, 5.3, 31.91], [2.3, 3.01, 49.32], [0.22, 1.11, 49.38], [0.31, 0.89, 47.51], [0.25, 19.95, 47.51], [2.23, 1.04, 47.49], [2.29, 3.04, 45.49], [0.22, 1.09, 45.5], [0.32, 0.87, 43.56], [0.25, 19.98, 43.56], [2.22, 1.06, 43.56], [2.29, 3.03, 41.59], [0.23, 1.09, 41.6], [0.32, 0.87, 39.63], [0.25, 19.98, 39.63], [2.22, 1.06, 39.63], [2.29, 3.03, 37.67], [0.23, 1.09, 37.67], [0.35, 0.86, 35.7], [0.24, 19.96, 35.69], [2.2, 1.03, 35.71], [2.3, 3.08, 33.67], [0.21, 1.1, 33.75], [0.34, 0.97, 31.85], [0.21, 20.13, 31.75], [2.16, 1.17, 31.75]], "relaxed_positions_A": [[0.01, 2.33, 6.62], [2.02, 1.17, 7.89], [2.01, 1.16, 10.69], [0.0, 2.32, 11.95], [2.01, 1.16, 15.08], [0.0, 2.32, 16.35], [0.0, 2.32, 19.14], [2.01, 1.16, 20.41], [0.0, 2.32, 23.54], [2.01, 1.16, 24.81], [2.02, 1.12, 27.59], [0.01, 2.26, 28.86], [2.02, 5.82, 6.62], [0.01, 4.66, 7.89], [0.0, 4.65, 10.69], [2.01, 5.81, 11.95], [0.0, 4.65, 15.08], [2.01, 5.81, 16.35], [2.01, 5.81, 19.14], [0.0, 4.65, 20.41], [2.01, 5.81, 23.54], [4.02, 4.64, 24.8], [4.01, 4.6, 27.59], [2.0, 5.79, 28.85], [0.01, 9.3, 6.62], [2.02, 8.14, 7.89], [2.01, 8.13, 10.69], [0.0, 9.3, 11.95], [2.01, 8.13, 15.08], [0.0, 9.3, 16.35], [0.0, 9.3, 19.14], [2.01, 8.13, 20.41], [0.0, 9.3, 23.54], [2.02, 8.14, 24.82], [2.02, 8.12, 27.62], [0.01, 9.32, 28.87], [2.02, 12.79, 6.62], [0.01, 11.63, 7.89], [0.0, 11.62, 10.69], [2.01, 12.78, 11.95], [0.0, 11.62, 15.08], [2.01, 12.78, 16.35], [2.01, 12.78, 19.14], [0.0, 11.62, 20.41], [2.01, 12.78, 23.54], [4.02, 11.62, 24.8], [0.0, 11.65, 27.58], [2.01, 12.81, 28.84], [0.01, 16.28, 6.62], [2.02, 15.11, 7.89], [2.01, 15.11, 10.69], [0.0, 16.27, 11.95], [2.01, 15.11, 15.08], [0.0, 16.27, 16.35], [0.0, 16.27, 19.14], [2.01, 15.11, 20.41], [0.0, 16.27, 23.54], [2.01, 15.12, 24.81], [2.02, 15.15, 27.59], [0.01, 16.34, 28.82], [2.02, 19.76, 6.62], [0.01, 18.6, 7.89], [0.0, 18.59, 10.69], [2.01, 19.76, 11.95], [0.0, 18.59, 15.08], [2.01, 19.76, 16.35], [2.01, 19.76, 19.14], [0.0, 18.59, 20.41], [2.01, 19.76, 23.54], [0.0, 18.6, 24.8], [0.02, 18.67, 27.57], [2.03, 19.75, 28.89], [2.3, 19.73, 49.31], [0.22, 17.83, 49.37], [0.31, 17.61, 47.5], [0.25, 15.75, 47.5], [2.23, 17.76, 47.48], [2.29, 19.77, 45.48], [0.22, 17.81, 45.49], [0.32, 17.6, 43.54], [0.25, 15.79, 43.55], [2.22, 17.78, 43.55], [2.29, 19.75, 41.58], [0.23, 17.81, 41.59], [0.32, 17.6, 39.62], [0.25, 15.79, 39.62], [2.22, 17.78, 39.62], [2.29, 19.75, 37.66], [0.23, 17.81, 37.66], [0.35, 17.63, 35.72], [0.25, 15.82, 35.71], [2.2, 17.8, 35.68], [2.28, 19.8, 33.56], [0.21, 17.8, 33.69], [0.33, 17.49, 31.87], [0.23, 15.72, 31.9], [2.15, 17.73, 31.7], [2.3, 15.55, 49.31], [0.22, 13.65, 49.37], [0.31, 13.43, 47.5], [0.25, 11.57, 47.5], [2.23, 13.58, 47.48], [2.29, 15.58, 45.48], [0.22, 13.63, 45.49], [0.32, 13.41, 43.54], [0.25, 11.61, 43.55], [2.22, 13.6, 43.55], [2.29, 15.57, 41.58], [0.23, 13.63, 41.59], [0.32, 13.41, 39.62], [0.25, 11.61, 39.62], [2.22, 13.6, 39.62], [2.29, 15.57, 37.66], [0.23, 13.63, 37.66], [0.34, 13.36, 35.73], [0.25, 11.56, 35.71], [2.21, 13.56, 35.73], [2.29, 15.58, 33.74], [0.22, 13.6, 33.8], [0.35, 13.46, 31.94], [0.22, 11.7, 31.78], [2.18, 13.66, 31.86], [2.3, 11.37, 49.31], [0.22, 9.46, 49.37], [0.31, 9.24, 47.5], [0.25, 7.39, 47.5], [2.23, 9.39, 47.48], [2.29, 11.4, 45.48], [0.22, 9.44, 45.49], [0.32, 9.23, 43.54], [0.25, 7.42, 43.55], [2.22, 9.41, 43.55], [2.29, 11.39, 41.58], [0.23, 9.44, 41.59], [0.32, 9.23, 39.62], [0.25, 7.42, 39.62], [2.22, 9.41, 39.62], [2.29, 11.39, 37.66], [0.23, 9.44, 37.66], [0.34, 9.25, 35.72], [0.25, 7.44, 35.72], [2.21, 9.42, 35.69], [2.29, 11.38, 33.6], [0.21, 9.41, 33.7], [0.34, 9.17, 31.83], [0.22, 7.39, 31.78], [2.15, 9.4, 31.72], [2.3, 7.18, 49.31], [0.22, 5.28, 49.37], [0.31, 5.06, 47.5], [0.25, 3.2, 47.5], [2.23, 5.21, 47.48], [2.29, 7.22, 45.48], [0.22, 5.26, 45.49], [0.32, 5.05, 43.54], [0.25, 3.24, 43.55], [2.22, 5.23, 43.55], [2.29, 7.2, 41.58], [0.23, 5.26, 41.59], [0.32, 5.05, 39.62], [0.25, 3.24, 39.62], [2.22, 5.23, 39.62], [2.29, 7.2, 37.66], [0.23, 5.26, 37.66], [0.35, 5.03, 35.74], [0.25, 3.23, 35.71], [2.21, 5.22, 35.73], [2.3, 7.25, 33.71], [0.22, 5.3, 33.8], [0.36, 5.12, 31.96], [0.23, 3.36, 31.84], [2.19, 5.29, 31.89], [2.3, 3.0, 49.31], [0.22, 1.1, 49.37], [0.31, 0.88, 47.5], [0.25, 19.94, 47.5], [2.23, 1.03, 47.48], [2.29, 3.03, 45.48], [0.22, 1.08, 45.49], [0.32, 0.86, 43.54], [0.25, 19.97, 43.55], [2.22, 1.05, 43.55], [2.29, 3.02, 41.58], [0.23, 1.08, 41.59], [0.32, 0.86, 39.62], [0.25, 19.97, 39.62], [2.22, 1.05, 39.62], [2.29, 3.02, 37.66], [0.23, 1.08, 37.66], [0.35, 0.85, 35.7], [0.24, 19.95, 35.68], [2.2, 1.02, 35.69], [2.29, 3.07, 33.66], [0.21, 1.09, 33.73], [0.33, 0.95, 31.85], [0.21, 20.11, 31.74], [2.16, 1.15, 31.73]], "largest_force_eV_per_A": 0.061}, "notes_on_the_results": {"warnings": ["In the slab of BaTiO₃, the elements' potentials have shifted from the bulk's by amounts that differ by 0.48 eV, and their mean places its edges."]}, "run_times": ["structure search with the learned potential PET-MAD and D3 (197 atoms): 378 s on 16 vCPUs (Intel Xeon).", "r²SCAN+rVV10 potentials and edges of a bulk crystal in our DFT code, 2 runs (5 to 8 atoms): 7 to 8 s each on 16 vCPUs (Intel Xeon).", "HSE06 band edges of a bulk crystal in our DFT code, 2 runs (5 to 8 atoms): 14 s each on 16 vCPUs (Intel Xeon).", "r²SCAN+rVV10 relaxation of a slab in our DFT code, 5 runs (72 to 197 atoms): 70 to 2,514 s each on 16 vCPUs (AMD EPYC, Intel Xeon).", "r²SCAN+rVV10 single point of a slab in our DFT code, 2 runs (197 atoms): 261 to 944 s each on 60 vCPUs (AMD EPYC, Intel Xeon).", "r²SCAN+rVV10 single point of a slab in our DFT code, 3 runs (72 to 125 atoms): 100 to 171 s each on 16 vCPUs (AMD EPYC, Intel Xeon)."]}